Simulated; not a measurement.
{"subject": "Segregation of Ga to the Σ5 (210)[001] symmetric tilt boundary of Al (fcc)", "series": ["Guests at the Σ5 (210)[001] symmetric tilt boundary of Al (fcc), in which the guest changes", "Ga at the grain boundaries of Al (fcc), in which the boundary changes", "Ga at the Σ5 (210)[001] symmetric tilt boundary of fcc metals, in which the host changes"], "method": "Plane-wave PAW r²SCAN, at a cutoff of 360 eV, with no spin–orbit coupling, zero-point energy or entropy. The periodic cell has 160 sites and one guest for every 0.89 nm² of the boundary, 8.9 Å from its images. Its size is fixed, and its second boundary, whose atoms are held, is 14.8 Å away. The learned potential PET-MAD proposed forms at the boundary from 20 starts. r²SCAN relaxed 6 of those forms, mostly the likeliest to be lowest. The perfect crystal, in a cell of 256 sites, was searched likewise. The starts had the guest both on sites and in holes, and an atom that it replaces goes to the perfect crystal. A guest beside a vacancy wasn't tried, and a large one may lie lower there. Relaxations ran to 0.015 eV/Å, looser than the program's default, on 4 k-points with a Gaussian smearing of 0.25 eV. Each energy is a single point on 21 k-points, at a smearing of 0.15 eV, with a search for lower electronic states, extrapolated to no smearing. In those the program solves a few k-points and interpolates to the rest, which isn't its default, and the search's trials take a coarser mesh. The other cells' meshes are about as dense. The other methods are such single points on r²SCAN's lowest structures, scaled to their own volume of Al: PBEsol (300 eV, lengths × 1.0048) and RPBE (300 eV, lengths × 1.0177). Neighbours are an element's atoms up to 1.25 times as far as its nearest. A Bader charge is left out where the program warned that the basins are ill-defined. A segregation energy is a form's energy less that of the guest's lowest form in the perfect crystal, so a negative one means that the boundary binds it. Whether the guest would dissolve or precipitate isn't tested.", "known_errors": "In our tests on 14 cases in metals, twice the area moved the lowest segregation energy by 0.04 eV on average (6% of the mean size, and at most 0.20 eV), and the change in the work of separation by 0.05 eV on average (5% of the mean size, and at most 0.39 eV). Harder searches on other potentials found a form over 0.05 eV lower, in the bulk or at the boundary, in none of 40 random cases, and on the faces in 1 of 40.", "lab_check": "This sort missed its lab check, of segregation energies in metals. Differences between guests' enthalpies in one metal were off by 0.43 eV, or 139% of their measured size. The median of three of our higher-energy boundaries stood for a polycrystal. Ours is the lowest site's energy at 0 K, while a measurement is made hot, and averages over many sites.", "clean_boundary": {"method": "r²SCAN", "crystal": "fcc", "sigma": 5, "disorientation_deg": 36.87, "energy_J_m2": 0.65, "excess_volume_A": 0.49, "work_of_separation_J_m2": 1.67, "roomiest_hole_radius_A": 2.34, "roomiest_hole_radius_in_the_bulk_A": 2.0, "repeat_in_coincidence_cells": 1, "found_by": "A search of 1,592 trials on interatomic potentials, ranked by the learned PET-MAD, varied the grains' slide, the boundary's number of atoms and its repeat, at the crystal's composition. r²SCAN relaxed the lowest candidates, and this is the lowest of those that ended soundly, or the simplest that ties with it."}, "in_the_perfect_crystal": [{"form": "in place of Al", "r²SCAN": {"site_without_the_guest": {"neighbours": "12 Al at a mean 2.82 Å", "Voronoi_volume_A3": 15.9}, "guest_to_neighbours_A": {"Al": [2.83, 2.83, 2.83, 2.83, 2.83, 2.83, 2.83, 2.83, 2.83, 2.83, 2.83, 2.83]}, "guest_Voronoi_volume_A3": 16.1, "largest_move_of_the_host_A": 0.01}}], "at_the_boundary": [{"form": "in place of Al, 1.3 Å from the plane", "such_places_per_nm2": 11.21, "r²SCAN": {"site_without_the_guest": {"neighbours": "10 Al at a mean 2.80 Å", "Voronoi_volume_A3": 16.9}, "guest_to_neighbours_A": {"Al": [2.51, 2.72, 2.73, 2.73, 2.76, 2.76, 2.77, 3.01, 3.03, 3.04]}, "guest_Voronoi_volume_A3": 17.0, "largest_move_of_the_host_A": 0.08, "segregation_energy_eV": -0.28}}, {"form": "in place of Al, 2.0 Å from the plane", "such_places_per_nm2": 11.21, "r²SCAN": {"site_without_the_guest": {"neighbours": "11 Al at a mean 2.85 Å", "Voronoi_volume_A3": 17.5}, "guest_to_neighbours_A": {"Al": [2.75, 2.75, 2.76, 2.84, 2.84, 2.9, 2.91, 2.91, 2.92, 2.93, 2.94]}, "guest_Voronoi_volume_A3": 17.7, "largest_move_of_the_host_A": 0.05, "segregation_energy_eV": -0.17}}, {"form": "in place of Al, on the plane (the roomiest site)", "such_places_per_nm2": 5.61, "r²SCAN": {"site_without_the_guest": {"neighbours": "12 Al at a mean 2.97 Å", "Voronoi_volume_A3": 19.2}, "guest_to_neighbours_A": {"Al": [2.91, 2.92, 2.93, 2.93, 2.93, 2.94, 3.01, 3.02, 3.02, 3.04, 3.07, 3.09]}, "guest_Voronoi_volume_A3": 19.5, "largest_move_of_the_host_A": 0.06, "segregation_energy_eV": -0.15}}, {"form": "interstitial, on the plane", "such_places_per_nm2": 5.61, "r²SCAN": {"nearest_site_of_the_clean_cell_A": 2.23, "guest_to_neighbours_A": {"Al": [2.5, 2.5, 2.61, 2.62, 2.62, 2.62, 2.73, 2.87, 2.87]}, "guest_Voronoi_volume_A3": 14.7, "largest_move_of_the_host_A": 0.28, "segregation_energy_eV": -0.04}}, {"form": "in place of Al, 2.9 Å from the plane", "such_places_per_nm2": 11.21, "r²SCAN": {"site_without_the_guest": {"neighbours": "12 Al at a mean 2.84 Å", "Voronoi_volume_A3": 16.1}, "guest_to_neighbours_A": {"Al": [2.72, 2.73, 2.81, 2.83, 2.83, 2.84, 2.84, 2.85, 2.87, 2.88, 2.89, 3.1]}, "guest_Voronoi_volume_A3": 16.3, "largest_move_of_the_host_A": 0.06, "segregation_energy_eV": -0.02}}, {"form": "in place of Al, 3.8 Å from the plane (the tightest site)", "such_places_per_nm2": 11.21, "r²SCAN": {"site_without_the_guest": {"neighbours": "12 Al at a mean 2.82 Å", "Voronoi_volume_A3": 15.9}, "guest_to_neighbours_A": {"Al": [2.73, 2.8, 2.8, 2.8, 2.81, 2.81, 2.82, 2.84, 2.89, 2.89, 2.91, 2.91]}, "guest_Voronoi_volume_A3": 16.1, "largest_move_of_the_host_A": 0.04, "segregation_energy_eV": -0.01}}], "lowest_form": {"segregation_energy_eV": {"r²SCAN": -0.28, "PBEsol": -0.21, "RPBE": -0.2}, "agreement": "The methods agree on the sign. In r²SCAN, PBEsol and RPBE the boundary binds the guest. They span 0.08 eV, or 29% of the largest."}, "cohesion": {"method": "The cell is parted at the weakest cut that was found for the clean boundary (others may be as weak) by 13 Å of vacuum, with a dipole correction, and relaxed. The change in the work of separation is the guest's energy on the faces less that in its lowest form at the boundary (Rice and Wang's measure), so a positive one strengthens it and a negative one embrittles it. This is ideal brittle parting, with no plasticity, and it matters only as far as the guest gathers there. r²SCAN relaxed 3 of the potential's forms on the faces.", "lab_check": "This sort passed its lab check, of the sign of a guest's effect on cohesion in metals. Most of those measurements are loose, and the size of the change is unchecked.", "with_the_guest_in_its_lowest_form_on_or_just_under_either_face": {"form": "in place of Al, in the outermost plane of a face", "r²SCAN": {"site_without_the_guest": {"neighbours": "6 Al at a mean 2.77 Å"}, "guest_to_neighbours_A": {"Al": [2.74, 2.76, 2.76, 2.77, 2.77, 2.77]}, "largest_move_of_the_host_A": 0.09, "change_in_work_function_eV": 0.03, "segregation_energy_eV": -0.56}, "change_in_work_of_separation_eV_per_guest": {"r²SCAN": -0.27, "PBEsol": -0.23, "RPBE": -0.33}, "at_this_coverage": {"r²SCAN": {"J_m2": -0.05, "percent_of_the_clean_work": -2.9}}, "agreement": "The methods agree on the sign. In r²SCAN, PBEsol and RPBE it lowers the work of separation of the boundary. They span 0.10 eV, or 30% of the largest."}, "with_the_guest_left_where_that_cut_finds_it": "the same form"}, "structure": {"about": "The lowest form at the boundary, relaxed in r²SCAN, in Å, from the guest outwards. The boundary is normal to z.", "cell": [[9.987, 4.466, 0.0], [0.0, 8.932, 0.0], [0.0, 0.0, 29.565]], "atoms": "Ga 0.00 0.00 0.00; Al -0.01 0.04 2.51; Al 0.00 0.91 -2.56; Al 2.00 -0.91 -1.61; Al -2.00 -0.91 -1.61; Al 0.00 -2.68 -0.66; Al 2.00 1.79 -0.67; Al -2.00 1.79 -0.67; Al 0.00 2.72 1.30; Al -2.04 -1.84 1.29; Al 2.04 -1.85 1.29; Al 0.00 -1.79 -3.41; Al 0.00 3.55 -1.61; Al -4.00 -0.01 0.01; Al 4.00 -0.01 0.01; Al 0.00 -2.64 3.22; Al 1.99 1.82 3.24; Al -2.00 1.82 3.24; Al 1.98 -0.87 4.17; Al -1.99 -0.87 4.17; Al 3.99 0.02 2.55; Al -4.00 0.02 2.55; Al -2.00 0.00 -4.31; Al 2.00 0.00 -4.31; Al -1.99 2.68 -3.41; Al 2.00 2.68 -3.41; Al -1.99 -3.56 -2.56; Al 2.00 -3.56 -2.56; Al -3.99 0.91 -2.56; Al 3.99 0.91 -2.56; Al -4.00 -2.68 -0.69; Al 2.00 4.46 0.01; Al -2.00 -4.48 0.01; Al -3.99 2.65 1.28; Al 4.00 2.65 1.28; Al -0.01 0.94 5.11; Al -2.01 -4.44 2.56; Al 0.00 1.80 -5.21; Al 0.00 3.60 4.19; Al 2.00 4.49 2.56; Al -3.99 -1.79 -3.42; Al 4.00 -1.79 -3.42; Al 4.00 3.55 -1.63; Al 4.00 -2.65 3.26; Al -4.01 -2.65 3.26; Al 0.00 -0.87 -6.11; Al 2.00 -2.66 -5.21; Al -2.00 -2.66 -5.21; Al 0.00 -4.46 -4.31; Al 0.00 -1.75 5.97; Al 1.99 -3.52 5.12; Al -2.00 -3.52 5.12; Al 3.98 0.94 5.12; Al -3.99 0.94 5.12; Al 3.99 3.58 4.19; Al 3.99 1.80 -5.21; Al -4.00 1.80 -5.21; Al 1.99 2.71 5.98; Al -2.00 2.71 5.98; Al -4.00 -5.38 -1.63; Al 1.99 0.03 6.87; Al -2.00 0.03 6.87; Al 1.99 0.91 -7.01; Al -2.00 0.91 -7.01; Al 3.99 -0.87 -6.11; Al -4.00 -0.87 -6.11; Al 2.00 3.59 -6.11; Al -3.99 -4.46 -4.32; Al 3.99 4.47 -4.32; Al 3.99 -1.76 5.98; Al -4.00 -1.76 5.98; Al 4.00 6.25 -0.69; Al 0.00 -3.55 -7.01; Al -4.00 -5.35 4.19; Al 0.00 1.82 7.77; Al 0.00 -4.44 6.88; Al 1.99 -1.75 -7.90; Al -2.00 -1.75 -7.90; Al 0.00 2.71 -7.90; Al -2.00 -5.34 -6.11; Al 1.99 -2.64 7.77; Al -2.00 -2.64 7.77; Al -0.01 -0.86 8.67; Al -0.01 0.04 -8.80; Al -4.00 -3.55 -7.01; Al 3.99 1.82 7.77; Al -4.00 1.82 7.77; Al -4.00 -4.44 6.88; Al 3.99 4.49 6.88; Al 3.99 2.71 -7.90; Al 3.99 -0.86 8.67; Al -4.00 -0.86 8.67; Al 1.99 3.61 8.67; Al 3.99 0.04 -8.80; Al -4.00 0.04 -8.80; Al 3.99 5.38 -7.01; Al 1.99 0.93 9.56; Al -2.00 0.93 9.56; Al -0.01 -2.66 -9.66; Al 1.99 1.81 -9.66; Al -2.00 1.81 -9.66; Al -2.00 -4.43 -8.80; Al 1.99 4.50 -8.80; Al -0.01 -3.54 9.56; Al -2.00 -5.32 8.67; Al 3.99 -2.66 -9.66; Al -4.00 -2.66 -9.66; Al 1.99 -1.74 10.46; Al -2.01 -1.74 10.46; Al -0.01 2.72 10.46; Al 1.99 -0.84 -10.60; Al -4.00 -6.22 -7.90; Al -2.00 -0.84 -10.60; Al -4.00 -3.54 9.56; Al 0.00 3.63 -10.60; Al -0.01 0.04 11.35; Al 3.99 2.72 10.46; Al -0.01 0.93 -11.54; Al 3.99 5.39 9.57; Al 3.99 3.63 -10.60; Al 3.99 0.04 11.36; Al -4.00 0.04 11.36; Al 1.99 -3.54 -11.54; Al -2.00 -3.54 -11.54; Al 3.99 0.93 -11.54; Al -4.00 0.93 -11.54; Al -2.00 -4.43 11.36; Al 0.00 -1.74 -12.24; Al 1.99 4.51 11.36; Al -0.01 -2.66 12.22; Al 1.99 1.81 12.22; Al -2.00 1.81 12.22; Al -4.00 -5.30 -10.60; Al 1.99 2.73 -12.24; Al -2.00 2.73 -12.24; Al -4.00 -6.21 10.46; Al 3.99 -1.74 -12.24; Al -4.00 -1.74 -12.24; Al 3.99 -2.66 12.22; Al -4.00 -2.66 12.22; Al 1.99 -0.84 13.15; Al -2.00 -0.84 13.15; Al -0.01 3.63 13.15; Al 1.99 0.08 -13.51; Al -2.00 0.08 -13.51; Al -0.01 0.93 14.09; Al 0.00 -4.39 -13.51; Al 3.99 3.63 13.15; Al 1.99 -3.54 14.09; Al -2.00 -3.54 14.09; Al 3.99 0.93 14.09; Al -4.00 0.93 14.09; Al -4.00 -5.30 13.15; Al -4.00 -4.39 -13.51; Al 3.99 4.55 -13.51; Al 0.00 -1.74 -14.78; Al 1.99 2.73 -14.78; Al -2.00 2.73 -14.78; Al 3.99 -1.74 -14.78; Al -4.00 -1.74 -14.78"}, "run_times": ["relaxations with the learned potential PET-MAD, which propose the guest's sites, 3 runs (160 to 256 atoms): 123 to 264 s each on 16 vCPUs (AMD EPYC).", "r²SCAN relaxation, 17 runs (160 to 257 atoms): 35 to 94 s each on 8 vCPUs (AMD EPYC).", "r²SCAN single point, with a search for lower electronic states, in the DFT code, 9 runs (160 to 256 atoms): 18 to 27 s each on one H200.", "r²SCAN single point, with a search for lower electronic states, in the DFT code (256 atoms): 93 s on 32 vCPUs (AMD EPYC).", "PBEsol stresses of the perfect crystal, for its lattice, in the DFT code (1 atoms): 4 s on 16 vCPUs (AMD EPYC).", "PBEsol single point, with a search for lower electronic states, in the DFT code (256 atoms): 57 s on 32 vCPUs (AMD EPYC).", "PBEsol single point, with a search for lower electronic states, in the DFT code, 3 runs (160 to 256 atoms): 16 to 21 s each on one H200.", "RPBE stresses of the perfect crystal, for its lattice, in the DFT code (1 atoms): 4 s on 16 vCPUs (AMD EPYC).", "RPBE single point, with a search for lower electronic states, in the DFT code (256 atoms): 54 s on 32 vCPUs (AMD EPYC).", "RPBE single point, with a search for lower electronic states, in the DFT code, 4 runs (160 to 256 atoms): 15 to 19 s each on one H200.", "r²SCAN single point, with a search for lower electronic states, in the DFT code (160 atoms): 126 s on 16 vCPUs (AMD EPYC).", "r²SCAN single point, with a search for lower electronic states, in the DFT code (161 atoms): 20 s on one H100.", "PBEsol single point, with a search for lower electronic states, in the DFT code, 2 runs (160 atoms): 15 to 17 s each on one H100.", "RPBE single point, with a search for lower electronic states, in the DFT code (160 atoms): 20 s on one H100."]}